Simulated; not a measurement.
{"property": "local vibrational modes of a defect", "host": "zinc-blende AlAs", "formula": "AlAs", "defect": "O on a site of As paired with a vacancy of Al", "symbol": "O_As–v_Al", "charge": "-2", "space_group_of_the_host": "F-43m", "series": ["Local modes of O on a site of As paired with another defect, in zinc-blende AlAs", "Local modes of O_As–v_Al in zinc-blende AlAs, by charge", "Local modes of O_As–v_Al(-2) across hosts"], "method": "Every value is calculated by DFT, and not measured, in the plane-wave PAW program VASP 6.6.1, and is in the meta-GGA r²SCAN unless it's under another method's name. The cell has 64 sites, on the lattice of r²SCAN in our DFT code, with a shifted 2×2×2 k-mesh, a cutoff of 500 eV and the PAW files Al, As_GW and O_GW_new. Its charge has a uniform background, and its forces no correction for that. Each run began with a rough one in PBEsol, from neutral atoms, whose mismatch in charge can set off a BRMIX warning there. The form and spin that it starts from were the lowest at this charge in HSE06, in a search of many sites, shapes and spins in our DFT code, on an earlier build, in which this charge is stable for some Fermi levels. That leaves out states whose carrier spreads into the host's bands. Such a search misses a lower form in about 4% of cases. r²SCAN relaxed that start, and moved the light atom (O#1) by ±0.02 Å along three axes. The other force constants began as the perfect supercell's in r²SCAN, with guessed springs for new bonds. Those that a local mode needs were then calculated, by further moves along it, until at least 95% of it lay along calculated moves. That analysis is by our own code. To compare methods, r²SCAN, the screened hybrid HSE06 and the GGAs PBEsol and RPBE were each set to relax the defect in a cell of 64 sites with one k-point, and to move it there along the highest of those modes, up to three (only the highest of a degenerate set), allowing for a small change in their shape. All keep that one lattice. Each method's own would change its values. There is no dispersion term, spin–orbit coupling, temperature or zero-point expansion of the lattice.", "lab_check": "For modes of heavier atoms, r²SCAN passed a check against 45 measured lines in semiconductors, with none in an oxide. It found no mode for one. Its harmonic values of the rest were 2.0% off on average and 9% at worst, and its changes between defects in one host were 8% off, with the right sign in 269 of the 270 that were over 3%. HSE06 was about 2% off, and PBEsol and RPBE 3 to 4% too low. Over both H and heavier atoms, 45 isotope shifts were 4.6% off. Most of the measured lines were read in abstracts, reviews and tables, and no mode in a gap of the host's bands was among them.", "known_error": "No larger cell was tried in this host. In silicon, a cell of this size with this k-mesh mostly gave wavenumbers up to 3% lower than one of 216 sites, and another structure for H beside Pt or Ag. Harder PAW files at 950 eV changed 115 defects' modes by 0.5% on average and 7% at most. Moving every atom changed three defects' by at most 0.2%. A mode near a band's edge can count as local in one cell and not in another, and one can be missed if it's weakly localised, above all in a gap, or if it lies mostly on a displaced neighbour. Under 1,000 cm⁻¹ HSE06's values, which come from its forces, are now and then rough. ", "definitions": "A local mode here lies outside the perfect crystal's phonon bands (over 1% above their top, or in a gap and 2.5% clear of them), and has at least 30% of its kinetic energy on the light atoms and their neighbours. The defect's other atoms may have modes of their own, which are given apart, and only where they were calculated and lie over 2% above the bands. The point group is that of the atoms within about 3 Å of the defect, to 0.05 Å. Modes that it makes degenerate are given as one, at their mean, since the cell's shape and its k-points can split them, and can lower the point group too. Wavenumbers are harmonic unless they're called anharmonic, and are for each element's commonest isotope. Whether a mode shows in infrared absorption or Raman scattering isn't calculated. A light atom's force constants and own wavenumbers are with every other atom held, along its three principal axes, and aren't lines of a spectrum. Its quartiles are those of the wavenumbers among which its kinetic energy along that axis is shared once all atoms move. Inside the host's bands these are rough, since they rest mostly on the perfect crystal's force constants, and are no sharp lines. A small v is a vacancy.", "structure_in_r²SCAN": {"shape": "One O lies 0.61 Å from a 4-fold site of As, with 3 Al at 1.93 Å. A 4-fold site of Al is empty, 3.07 Å from the O.", "point_group": "C3v", "atoms_Å": {"O#1": "0.000 0.000 0.000", "Al#2": "1.448 -0.900 0.899", "Al#3": "-0.900 -0.899 -1.448", "Al#4": "-0.900 1.448 0.899", "As#5": "-2.369 0.365 -3.087", "As#6": "-2.460 0.324 2.459", "As#7": "-2.369 3.087 -0.365", "As#8": "3.086 0.364 2.368", "As#9": "-2.460 -2.459 -0.324", "As#10": "0.323 -2.460 2.459"}, "largest_force_left_eV/Å": 0.006}, "electrons_in_r²SCAN": {"net_spin_μB": 0, "least_gap_within_one_spin_at_the_k_point_eV": 1.33, "energies_of_other_net_spins_above_it_unrelaxed_with_64_sites_and_one_k_point_eV": {"2 μB": 1.66}}, "top_of_the_host's_phonon_bands_in_r²SCAN": "404 cm⁻¹, from the force constants of a perfect cell of 216 sites. Those lack the long-range field of the longest longitudinal optical waves, which may lie higher, or in a gap. Without that field a gap among the optical bands can also close, and a mode in it then isn't listed.", "local_modes": [{"r²SCAN_wavenumber_cm⁻¹": 465, "degeneracy": 2, "split_in_this_cell_into_cm⁻¹": [465, 464], "lies": "15% above the host's phonon bands", "shares_of_its_kinetic_energy": {"O#1": 0.74, "Al#2": 0.07, "Al#3": 0.07, "Al#4": 0.07}, "isotopes_in_r²SCAN": [{"change": "¹⁸O in place of ¹⁶O at O#1", "wavenumber_cm⁻¹": 445, "shift_cm⁻¹": -19.1}], "by_method_with_64_sites_and_one_k_point_cm⁻¹": {"r²SCAN": 465, "HSE06": 465, "PBEsol": 460, "RPBE": 455}, "methods'_range_as_%_of_their_mean": 2.2}, {"r²SCAN_wavenumber_cm⁻¹": 410, "degeneracy": 1, "lies": "2% above the host's phonon bands, but so near them that the longest longitudinal optical waves, which the cell lacks, may reach it", "shares_of_its_kinetic_energy": {"Al#4": 0.19, "Al#3": 0.19, "Al#2": 0.18, "O#1": 0.17}, "moves_for_a_longest_of_1": {"O#1": "0.58 0.58 -0.57", "Al#2": "0.34 -0.52 0.52", "Al#3": "-0.53 -0.53 -0.32", "Al#4": "-0.53 0.31 0.54", "As#5": "0.05 0.03 0.04", "As#6": "0.04 0.04 -0.04", "As#7": "0.05 -0.04 -0.03", "As#8": "-0.04 0.03 -0.04", "As#9": "0.04 0.04 -0.04", "As#10": "0.04 0.04 -0.04"}, "changes_of_bonds_with_those_moves": {"O#1–Al#2": 0.84, "O#1–Al#3": 0.85, "O#1–Al#4": 0.84}, "isotopes_in_r²SCAN": [{"change": "¹⁸O in place of ¹⁶O at O#1", "no_value": "It then mixes with other modes, or no longer counts as local."}], "by_method_with_64_sites_and_one_k_point_cm⁻¹": {"r²SCAN": 410, "HSE06": 412, "PBEsol": 401, "RPBE": 402}, "methods'_range_as_%_of_their_mean": 2.6}, {"r²SCAN_wavenumber_cm⁻¹": 270, "degeneracy": 1, "lies": "in the gap between the host's phonon bands, from 217 to 329 cm⁻¹", "shares_of_its_kinetic_energy": {"O#1": 0.49, "Al#2": 0.07, "Al#3": 0.07, "Al#4": 0.07, "As#10": 0.07, "As#6": 0.07, "As#9": 0.06}, "moves_for_a_longest_of_1": {"O#1": "-0.59 -0.56 0.58", "Al#2": "-0.11 -0.19 0.20", "Al#3": "-0.21 -0.19 0.11", "Al#4": "-0.21 -0.09 0.19", "As#6": "0.11 0.07 -0.11", "As#9": "0.11 0.11 -0.07", "As#10": "0.07 0.11 -0.11"}, "direction_of_O#1's_move": "1° from a ⟨111⟩ direction", "isotopes_in_r²SCAN": [{"change": "¹⁸O in place of ¹⁶O at O#1", "wavenumber_cm⁻¹": 262, "shift_cm⁻¹": -8.2}], "by_method_with_64_sites_and_one_k_point_cm⁻¹": {"r²SCAN": 268, "HSE06": 269, "PBEsol": 258, "RPBE": 265}, "methods'_range_as_%_of_their_mean": 4.2}, {"r²SCAN_wavenumber_cm⁻¹": 241, "degeneracy": 2, "split_in_this_cell_into_cm⁻¹": [241, 241], "lies": "in the gap between the host's phonon bands, from 217 to 329 cm⁻¹", "shares_of_its_kinetic_energy": {"Al#3": 0.16, "Al#4": 0.16, "Al#2": 0.15, "O#1": 0.13, "As#7": 0.05, "As#5": 0.04, "As#8": 0.04, "As#10": 0.02, "As#9": 0.02}, "isotopes_in_r²SCAN": [{"change": "¹⁸O in place of ¹⁶O at O#1", "wavenumber_cm⁻¹": 239, "shift_cm⁻¹": -2.0}]}], "light_atoms_in_r²SCAN": [{"atom": "O#1", "neighbours_Å": {"Al#2": 1.927, "Al#3": 1.927, "Al#4": 1.928}, "principal_axes": [{"axis": "0.80 -0.26 0.54", "force_constant_eV/Å²": 10.4, "own_wavenumber_cm⁻¹": 421, "quartiles_cm⁻¹": [390, 460, 460]}, {"axis": "0.16 -0.77 -0.61", "force_constant_eV/Å²": 10.4, "own_wavenumber_cm⁻¹": 420, "quartiles_cm⁻¹": [390, 460, 460]}, {"axis": "-0.58 -0.58 0.58", "force_constant_eV/Å²": 5.91, "own_wavenumber_cm⁻¹": 317, "quartiles_cm⁻¹": [270, 270, 380]}]}], "bonds_by_method_with_64_sites_and_one_k_point_Å": {"mean from O#1 to Al#2, Al#3 and Al#4": {"r²SCAN": 1.928, "HSE06": 1.927, "PBEsol": 1.926, "RPBE": 1.937}}, "host_crystal": {"primitive_cell_Å": ["2.8394 -2.8394 0.0000", "-2.8394 0.0000 -2.8393", "2.8394 2.8394 0.0000"], "supercell_matrices": {"64 sites": [[-2, -4, -2], [-2, 0, 2], [-2, 0, -2]]}}, "run_times": ["r²SCAN relaxation, force constants and local modes, in VASP, in the small cell, on a 2×2×2 k-mesh (63 atoms): 6,043 s on 32 vCPUs (AMD EPYC).", "r²SCAN relaxation and displacements, in VASP, in the small cell (63 atoms): 794 s on 16 vCPUs (AMD EPYC).", "HSE06 relaxation and displacements, in VASP, in the small cell (63 atoms): 617 s on 32 vCPUs (AMD EPYC).", "PBEsol relaxation and displacements, in VASP, in the small cell (63 atoms): 208 s on 16 vCPUs (AMD EPYC).", "RPBE relaxation and displacements, in VASP, in the small cell (63 atoms): 171 s on 16 vCPUs (Intel Xeon).", "r²SCAN single point at another spin, in VASP, in the small cell (63 atoms): 108 s on 16 vCPUs (Intel Xeon)."]}